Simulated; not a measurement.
{"series": "On α-AlF₃(01-12) at its fivefold site, one Al atom takes one CO after another", "what_changes": "their number", "about": "These values are gathered from the members' own records, and the series may have further members that aren't given here. A pair of members is compared in the methods that have both. The methods disagree on it if two put it in opposite orders, each by more than any stated margin, and it's otherwise too close to tell if one is within that margin. Signs are counted likewise. A percentage is null where the mean size is within the margin. Agreement between methods doesn't show that they're right.", "quantities": [{"quantity": "the energy to take up the last ligand, in eV", "methods_and_checks": ["A model of a step in thermal atomic layer etching. Materials and reagents are varied systematically, so this pair needn't be a known or workable etch. Each value is the energy of its equation's right side less the left, so a large positive one is a very unfavourable step. What isn't in square brackets is a gas. Each gas is the one written molecule, though some would condense or form dimers, as those of Al and Ga do strongly. Plane-wave PAW DFT, with no zero-point terms. Learned potentials proposed the structures, r²SCAN+rVV10 converged them, and any other method is a single point on those. RPBE has no dispersion term, so can put a state that dispersion binds, as it does a large adsorbed molecule, far too high. This sort of step hasn't been checked against measurements on surfaces. With two or more ligands on the atom, one search alone can miss a far lower form. "], "members": [{"member": "1", "note": "[surface] + CO → [Al with 1 CO].", "r²SCAN+rVV10": -1.01, "HSE06-D3(BJ)": -0.9, "rev-vdW-DF2": -0.87, "RPBE": -0.43, "ωB97M-V": -0.9}, {"member": "2", "note": "[Al with 1 CO] + CO → [Al with 2 CO]. In r²SCAN+rVV10 the last CO's uptake costs energy. Only forms that hold it on this Al atom were counted, so that state may be a forced one, whose energy includes the cost of opening the site, or a lower form was missed. The bonds that tie the atom to the surface fall from 5 to 4. By a learned potential, the surface with 2 CO on its Al atom is metastable by about 2.5 eV.", "r²SCAN+rVV10": 1.69, "HSE06-D3(BJ)": 1.94, "rev-vdW-DF2": 1.74, "RPBE": 2.41, "ωB97M-V": 1.88}], "agreement": {"margin": 0.03, "all methods but RPBE": {"on_each_member's_sign": {"agree": 2, "disagree": 0}, "on_each_pair's_order": {"agree": 1, "disagree": 0}}, "all methods": {"on_each_member's_sign": {"agree": 2, "disagree": 0}, "on_each_pair's_order": {"agree": 1, "disagree": 0}}, "HSE06-D3(BJ) against r²SCAN+rVV10": {"on_each_member's_sign": {"agree": 2, "disagree": 0}, "on_each_pair's_order": {"agree": 1, "disagree": 0}, "mean_difference": 0.18, "mean_absolute_difference_as_percent_of_the_mean_size": 13.3, "mean_absolute_difference_in_changes_between_members_as_percent_of_their_mean_size": 5.2}, "rev-vdW-DF2 against r²SCAN+rVV10": {"on_each_member's_sign": {"agree": 2, "disagree": 0}, "on_each_pair's_order": {"agree": 1, "disagree": 0}, "mean_difference": 0.095, "mean_absolute_difference_as_percent_of_the_mean_size": 7.0, "mean_absolute_difference_in_changes_between_members_as_percent_of_their_mean_size": 3.3}, "ωB97M-V against r²SCAN+rVV10": {"on_each_member's_sign": {"agree": 2, "disagree": 0}, "on_each_pair's_order": {"agree": 1, "disagree": 0}, "mean_difference": 0.15, "mean_absolute_difference_as_percent_of_the_mean_size": 11.1, "mean_absolute_difference_in_changes_between_members_as_percent_of_their_mean_size": 3.0}, "RPBE against r²SCAN+rVV10": {"on_each_member's_sign": {"agree": 2, "disagree": 0}, "on_each_pair's_order": {"agree": 1, "disagree": 0}, "mean_difference": 0.65, "mean_absolute_difference_as_percent_of_the_mean_size": 48.1, "mean_absolute_difference_in_changes_between_members_as_percent_of_their_mean_size": 5.2}}}, {"quantity": "the energy for the atom to leave with its ligands, in eV", "methods_and_checks": ["A model of a step in thermal atomic layer etching. Materials and reagents are varied systematically, so this pair needn't be a known or workable etch. Each value is the energy of its equation's right side less the left, so a large positive one is a very unfavourable step. What isn't in square brackets is a gas. Each gas is the one written molecule, though some would condense or form dimers, as those of Al and Ga do strongly. Plane-wave PAW DFT, with no zero-point terms. Learned potentials proposed the structures, r²SCAN+rVV10 converged them, and any other method is a single point on those. RPBE has no dispersion term, so can put a state that dispersion binds, as it does a large adsorbed molecule, far too high. This sort of step hasn't been checked against measurements on surfaces. With two or more ligands on the atom, one search alone can miss a far lower form. "], "members": [{"member": "1", "note": "[Al with 1 CO] → [vacancy] + AlF₃(CO). In r²SCAN+rVV10 the vacancy can heal by 0.7 eV.", "r²SCAN+rVV10": 5.96, "HSE06-D3(BJ)": 5.44, "rev-vdW-DF2": 4.99, "RPBE": 3.15, "ωB97M-V": 5.74}, {"member": "2", "note": "[Al with 2 CO] → [vacancy] + AlF₃(CO)₂. In r²SCAN+rVV10 the last CO's uptake costs energy. Only forms that hold it on this Al atom were counted, so that state may be a forced one, whose energy includes the cost of opening the site, or a lower form was missed. The bonds that tie the atom to the surface fall from 5 to 4. By a learned potential, the surface with 2 CO on its Al atom is metastable by about 2.5 eV. In r²SCAN+rVV10 the vacancy can heal by 0.7 eV.", "r²SCAN+rVV10": 3.85, "HSE06-D3(BJ)": 3.12, "rev-vdW-DF2": 2.91, "RPBE": 0.55, "ωB97M-V": 3.51}], "agreement": {"margin": 0.03, "all methods but RPBE": {"on_each_member's_sign": {"agree": 2, "disagree": 0}, "on_each_pair's_order": {"agree": 1, "disagree": 0}}, "all methods": {"on_each_member's_sign": {"agree": 2, "disagree": 0}, "on_each_pair's_order": {"agree": 1, "disagree": 0}}, "HSE06-D3(BJ) against r²SCAN+rVV10": {"on_each_member's_sign": {"agree": 2, "disagree": 0}, "on_each_pair's_order": {"agree": 1, "disagree": 0}, "mean_difference": -0.625, "mean_absolute_difference_as_percent_of_the_mean_size": 12.7, "mean_absolute_difference_in_changes_between_members_as_percent_of_their_mean_size": 10.0}, "rev-vdW-DF2 against r²SCAN+rVV10": {"on_each_member's_sign": {"agree": 2, "disagree": 0}, "on_each_pair's_order": {"agree": 1, "disagree": 0}, "mean_difference": -0.955, "mean_absolute_difference_as_percent_of_the_mean_size": 19.5, "mean_absolute_difference_in_changes_between_members_as_percent_of_their_mean_size": 1.4}, "ωB97M-V against r²SCAN+rVV10": {"on_each_member's_sign": {"agree": 2, "disagree": 0}, "on_each_pair's_order": {"agree": 1, "disagree": 0}, "mean_difference": -0.28, "mean_absolute_difference_as_percent_of_the_mean_size": 5.7, "mean_absolute_difference_in_changes_between_members_as_percent_of_their_mean_size": 5.7}, "RPBE against r²SCAN+rVV10": {"on_each_member's_sign": {"agree": 2, "disagree": 0}, "on_each_pair's_order": {"agree": 1, "disagree": 0}, "mean_difference": -3.05, "mean_absolute_difference_as_percent_of_the_mean_size": 62.3, "mean_absolute_difference_in_changes_between_members_as_percent_of_their_mean_size": 23.2}}}, {"quantity": "the energy of the whole removal from this site, in eV", "methods_and_checks": ["A model of a step in thermal atomic layer etching. Materials and reagents are varied systematically, so this pair needn't be a known or workable etch. Each value is the energy of its equation's right side less the left, so a large positive one is a very unfavourable step. What isn't in square brackets is a gas. Each gas is the one written molecule, though some would condense or form dimers, as those of Al and Ga do strongly. Plane-wave PAW DFT, with no zero-point terms. Learned potentials proposed the structures, r²SCAN+rVV10 converged them, and any other method is a single point on those. RPBE has no dispersion term, so can put a state that dispersion binds, as it does a large adsorbed molecule, far too high. This sort of step hasn't been checked against measurements on surfaces. With two or more ligands on the atom, one search alone can miss a far lower form. "], "members": [{"member": "1", "note": "[surface] + CO → [vacancy] + AlF₃(CO). In r²SCAN+rVV10 the vacancy can heal by 0.7 eV.", "r²SCAN+rVV10": 4.95, "HSE06-D3(BJ)": 4.54, "rev-vdW-DF2": 4.12, "RPBE": 2.73, "ωB97M-V": 4.84}, {"member": "2", "note": "[surface] + 2 CO → [vacancy] + AlF₃(CO)₂. In r²SCAN+rVV10 the vacancy can heal by 0.7 eV.", "r²SCAN+rVV10": 4.52, "HSE06-D3(BJ)": 4.16, "rev-vdW-DF2": 3.77, "RPBE": 2.53, "ωB97M-V": 4.49}], "agreement": {"margin": 0.03, "all methods but RPBE": {"on_each_member's_sign": {"agree": 2, "disagree": 0}, "on_each_pair's_order": {"agree": 1, "disagree": 0}}, "all methods": {"on_each_member's_sign": {"agree": 2, "disagree": 0}, "on_each_pair's_order": {"agree": 1, "disagree": 0}}, "HSE06-D3(BJ) against r²SCAN+rVV10": {"on_each_member's_sign": {"agree": 2, "disagree": 0}, "on_each_pair's_order": {"agree": 1, "disagree": 0}, "mean_difference": -0.385, "mean_absolute_difference_as_percent_of_the_mean_size": 8.1, "mean_absolute_difference_in_changes_between_members_as_percent_of_their_mean_size": 11.6}, "rev-vdW-DF2 against r²SCAN+rVV10": {"on_each_member's_sign": {"agree": 2, "disagree": 0}, "on_each_pair's_order": {"agree": 1, "disagree": 0}, "mean_difference": -0.79, "mean_absolute_difference_as_percent_of_the_mean_size": 16.7, "mean_absolute_difference_in_changes_between_members_as_percent_of_their_mean_size": 18.6}, "ωB97M-V against r²SCAN+rVV10": {"on_each_member's_sign": {"agree": 2, "disagree": 0}, "on_each_pair's_order": {"agree": 1, "disagree": 0}, "mean_difference": -0.07, "mean_absolute_difference_as_percent_of_the_mean_size": 1.5, "mean_absolute_difference_in_changes_between_members_as_percent_of_their_mean_size": 18.6}, "RPBE against r²SCAN+rVV10": {"on_each_member's_sign": {"agree": 2, "disagree": 0}, "on_each_pair's_order": {"agree": 1, "disagree": 0}, "mean_difference": -2.1, "mean_absolute_difference_as_percent_of_the_mean_size": 44.5, "mean_absolute_difference_in_changes_between_members_as_percent_of_their_mean_size": 53.5}}}, {"quantity": "the energy of the whole removal from the bulk crystal, in eV", "methods_and_checks": ["A model of a step in thermal atomic layer etching. Materials and reagents are varied systematically, so this pair needn't be a known or workable etch. Each value is the energy of its equation's right side less the left, so a large positive one is a very unfavourable step. What isn't in square brackets is a gas. Each gas is the one written molecule, though some would condense or form dimers, as those of Al and Ga do strongly. Plane-wave PAW DFT, with no zero-point terms. Learned potentials proposed the structures, r²SCAN+rVV10 converged them, and any other method is a single point on those. RPBE has no dispersion term, so can put a state that dispersion binds, as it does a large adsorbed molecule, far too high. This sort of step hasn't been checked against measurements on surfaces. With two or more ligands on the atom, one search alone can miss a far lower form. "], "members": [{"member": "1", "note": "[Al's share of the crystal] + CO → AlF₃(CO).", "r²SCAN+rVV10": 2.69, "HSE06-D3(BJ)": 2.45, "rev-vdW-DF2": 2.19, "RPBE": 1.3, "ωB97M-V": 2.63}, {"member": "2", "note": "[Al's share of the crystal] + 2 CO → AlF₃(CO)₂.", "r²SCAN+rVV10": 2.26, "HSE06-D3(BJ)": 2.07, "rev-vdW-DF2": 1.85, "RPBE": 1.1, "ωB97M-V": 2.28}], "agreement": {"margin": 0.03, "all methods but RPBE": {"on_each_member's_sign": {"agree": 2, "disagree": 0}, "on_each_pair's_order": {"agree": 1, "disagree": 0}}, "all methods": {"on_each_member's_sign": {"agree": 2, "disagree": 0}, "on_each_pair's_order": {"agree": 1, "disagree": 0}}, "HSE06-D3(BJ) against r²SCAN+rVV10": {"on_each_member's_sign": {"agree": 2, "disagree": 0}, "on_each_pair's_order": {"agree": 1, "disagree": 0}, "mean_difference": -0.215, "mean_absolute_difference_as_percent_of_the_mean_size": 8.7, "mean_absolute_difference_in_changes_between_members_as_percent_of_their_mean_size": 11.6}, "rev-vdW-DF2 against r²SCAN+rVV10": {"on_each_member's_sign": {"agree": 2, "disagree": 0}, "on_each_pair's_order": {"agree": 1, "disagree": 0}, "mean_difference": -0.455, "mean_absolute_difference_as_percent_of_the_mean_size": 18.4, "mean_absolute_difference_in_changes_between_members_as_percent_of_their_mean_size": 20.9}, "ωB97M-V against r²SCAN+rVV10": {"on_each_member's_sign": {"agree": 2, "disagree": 0}, "on_each_pair's_order": {"agree": 1, "disagree": 0}, "mean_difference": -0.02, "mean_absolute_difference_as_percent_of_the_mean_size": 1.6, "mean_absolute_difference_in_changes_between_members_as_percent_of_their_mean_size": 18.6}, "RPBE against r²SCAN+rVV10": {"on_each_member's_sign": {"agree": 2, "disagree": 0}, "on_each_pair's_order": {"agree": 1, "disagree": 0}, "mean_difference": -1.27, "mean_absolute_difference_as_percent_of_the_mean_size": 51.5, "mean_absolute_difference_in_changes_between_members_as_percent_of_their_mean_size": 53.5}}}]}